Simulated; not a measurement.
{"material": "I4/mcm W₂B(001) on I-42d ZnSiAs₂(100)", "family": "metals on semiconductors and insulators", "design": {"substrate": "ZnSiAs2", "film": "W2B", "fit": 1}, "method": "One abrupt interface between two stoichiometric slabs in vacuum, at 0 K, with the film strained to the substrate. Indices are on the axes of each space group's standard setting. Each crystal was relaxed beforehand in r²SCAN+rVV10 in VASP. The learned potential PET-MAD ranked its faces and endings, and with D3 chose the arrangement, and but for magnetic metals and some other magnets set the film's thinning and inner displacements and each slab's far face, which DFT holds as they are. r²SCAN+rVV10 in our DFT code (PAW, 480 eV, dipole correction) relaxed up to 6 Å on each side of the interface, and the same atoms of each slab alone, for up to three pairs of endings. The values are those of the pair with the highest work of separation less the cost of its two cuts, which is the potential's less what the bare slabs gain in DFT. Band edges are those of the unstrained bulk crystals in HSE06, plus any spin–orbit shift from r²SCAN in VASP, lined up by the atoms' potentials in each slab's middle, and followed to the interface along any field there.", "check_against_measurements": {"summary": "The barriers were compared with published measurements on 249 pairs, whatever face was measured and with a pair's two barriers related by its measured gap, and were 0.45 eV off for electrons and 0.53 for holes (root mean square), with the largest misses on wide gaps. Their differences between two substrates under one metal beat predicting none, though for electrons only narrowly without the gaps of over 5 eV, but those between two metals on one substrate didn't: they were 0.44 eV off against 0.38, though 70% of those measured at 0.2 eV or more had the right sign. The works were compared with those of 62 pairs, mostly from liquid drops on ceramics or glass and then raised by 28% (the median by which the solid metals' calculated surface energies exceed their liquids' measured surface tensions), and were 0.76 J/m² too high on average, most of all on nitrides, SiC and diamond, and their differences were worse than predicting none (1.04 against 0.54 J/m²). The dipole is unchecked. Where two metals' barriers were calculated to differ by 0.65 eV or more, the measured difference was typically a third of that, so a ranking of metals is the calculation's, and may not hold in real contacts. The 25 electron barriers that were calculated at 0.6 eV or less, with 1.5 eV or more for holes, were 0.5 eV too low on average. About a fifth of the library was added after this comparison: most of its magnets, ordered alloys and semimetals, every crystal of over 24 atoms, and those with Pr, Nd or a noble gas. Eleven electron barriers with those metals, seven of them Cr's, were then 0.77 eV off, or 0.43 without Cr on BN, which was 2.2 eV too low. Three more were stopped unfinished.", "properties": {"electron barrier": {"bar": "missed, with an error in a change of substrate of 0.63 eV, against a bar of 0.40 and 1.31 for predicting no change", "least_change_taken_as_resolved": "0.65 eV"}, "hole barrier": {"bar": "missed, with an error in a change of substrate of 0.80 eV, against a bar of 0.40 and 1.71 for predicting no change", "least_change_taken_as_resolved": "0.8 eV"}}, "failed": {"a barrier's change between two metals on one substrate": "an error of 0.44 eV, against a bar of 0.40 and 0.38 for predicting no change", "work of separation": "an error in a change of 1.04 J/m², against a bar of 0.45 and 0.54 for predicting no change"}}, "warnings": ["Nothing tests how far the two crystals would react in time, or whether this interface could be grown. Other faces, endings or oxygen contents can give very different values."], "caution": "Some of these results are doubtful; see the notes after them.", "substrate": {"formula": "ZnSiAs2", "space_group": "I-42d", "lattice_lengths_A": [5.592, 5.592, 10.902], "face": "(100)", "cells_in_the_ending": 1, "outer_planes_before_relaxing": "As₂, Zn₂Si₂ at 1.4 Å, As₄ at 2.8 Å (the cut goes through a plane of As₄, and leaves it partly filled, with As₂)", "on_the_relaxed_bare_face": "each element's outermost atom lies at a depth of 0.0 Å for As, 1.5 Å for Si and 1.6 Å for Zn", "hse06_gap_eV": 1.69, "r2scan_rvv10_gap_without_spin_orbit_coupling_eV": 1.37, "spin_orbit_coupling_included": true, "bare_ionisation_energy_eV": 5.29, "bare_electron_affinity_eV": 3.59}, "film": {"formula": "W2B", "space_group": "I4/mcm", "lattice_lengths_A": [5.542, 5.542, 4.753], "face": "(001)", "cells_in_the_ending": 1, "outer_planes_before_relaxing": "W₄, B₂ at 1.2 Å, W₄ at 2.4 Å", "on_the_relaxed_bare_face": "each element's outermost atom lies at a depth of 0.0 Å for W and 0.9 Å for B", "note": "The lattice lengths are the unstrained crystal's, and the bare levels the strained film's.", "bare_work_function_eV": 5.18}, "fit": "2 cells of W₂B(001) on 1 of ZnSiAs₂(100), with [010] along [010], in 61.0 Å² and 124 atoms; the film is strained by +0.9% and −1.6% in the plane and +0.5% along its normal", "values": {"electron_barrier_eV": 1.36, "hole_barrier_eV": 0.34, "work_of_separation_J_per_m2": 2.91, "shortest_distance_across_A": 2.52, "interface_dipole_eV": 0.23}, "standard_errors": {}, "definitions": {"electron_barrier_eV": "The substrate's conduction edge less the Fermi level.", "hole_barrier_eV": "The Fermi level less the substrate's valence edge.", "work_of_separation_J_per_m2": "The energy to part the interface into two relaxed slabs, with the film still strained.", "shortest_distance_across_A": "The shortest distance between an atom of the substrate and one of the film.", "interface_dipole_eV": "How far joining raises the film's levels against the substrate's, from where a common vacuum level puts them."}, "search": ["the learned potential PET-MAD, with D3's dispersion, relaxed 32 placings of 3 pairs of endings, and has a work of separation of 3.10 J/m² for this one", "ZnSiAs₂ ends, before relaxing and in one cell of its face, in As₂, Zn₂Si₂ at 1.4 Å, As₄ at 2.8 Å (the cut goes through a plane of As₄, and leaves it partly filled, with As₂)", "W₂B ends, before relaxing and in one cell of its face, in W₄, B₂ at 1.2 Å, W₄ at 2.4 Å"], "other_endings": ["in the same DFT with W₂B ending in B, W₄ at 1.2 Å, B₂ at 2.4 Å (the cut goes through a plane of B₂, and leaves it partly filled, with B), which ranks 0.38 J/m² behind: electron barrier 1.17 eV, hole barrier 0.52 eV, dipole +0.36 eV and work of separation 2.57 J/m², with a bare work function of 5.12 eV for W₂B and B–Si nearest across (its joined cell's furthest atom, of Si, moved 1.68 Å; less sure, for a rearranged joined cell)", "in the same DFT with W₂B ending in B₂, W₄ at 1.2 Å, B₂ at 2.4 Å, which ranks 1.43 J/m² behind: electron barrier 1.31 eV, hole barrier 0.38 eV, dipole +0.20 eV and work of separation 1.51 J/m², with a bare work function of 5.10 eV for W₂B and B–As nearest across (its joined cell's furthest atom, of As, moved 1.17 Å)"], "bonding": "shortest distance across 2.52 Å (W–As, the film's atom first); contacts within 1.17 times their covalent radii and 0.7 Å of both atoms' shortest: W–As 13.1 per nm² at 2.52–2.81 Å, W–Si 8.2 per nm² at 2.56–2.87 Å, W–Zn 9.8 per nm² at 2.67–3.24 Å", "structure": {"cell_A": [[5.592, 0.0, 0.0], [0.0, 10.902, 0.0], [0.0, 0.0, 48.0]], "symbols": "As As Zn Zn Si Si As As As As Zn Zn Si Si As As As As Zn Zn Si Si As As As As Zn Zn Si Si As As As As Zn Zn Si Si As As As As Zn Zn Si Si As As As As Zn Zn Si Si As As As As Zn Zn Si Si As As B B W W W W B B W W W W B B W W W W B B W W W W B B W W W W B B W W W W B B W W W W B B W W W W B B W W W W B B W W W W", "substrate_atoms": 64, "positions_from_the_learned_potential_A": [[1.09, 0.59, 7.2], [4.82, 9.71, 7.35], [2.11, 6.35, 8.99], [0.36, 2.21, 8.86], [2.85, 10.7, 8.67], [0.4, 8.13, 8.83], [1.54, 9.56, 10.27], [4.31, 6.88, 10.0], [4.02, 1.4, 10.01], [1.39, 4.14, 10.02], [5.53, 0.07, 11.46], [2.88, 8.11, 11.56], [5.54, 5.44, 11.42], [2.77, 2.78, 11.45], [4.19, 4.09, 12.8], [1.47, 1.36, 12.87], [1.33, 6.81, 12.87], [4.19, 9.54, 12.94], [2.8, 5.45, 14.26], [5.59, 2.73, 14.26], [2.8, 10.9, 14.26], [5.59, 8.18, 14.26], [1.4, 9.54, 15.59], [4.26, 6.81, 15.66], [4.12, 1.36, 15.66], [1.4, 4.09, 15.73], [5.59, 10.9, 17.06], [2.8, 8.18, 17.06], [5.59, 5.45, 17.06], [2.8, 2.73, 17.06], [4.19, 4.09, 18.39], [1.47, 1.36, 18.46], [1.33, 6.81, 18.46], [4.19, 9.54, 18.53], [2.8, 5.45, 19.86], [5.59, 2.73, 19.86], [2.8, 10.9, 19.86], [5.59, 8.18, 19.86], [1.4, 9.54, 21.18], [4.26, 6.81, 21.25], [4.12, 1.36, 21.25], [1.4, 4.09, 21.32], [5.59, 10.9, 22.65], [2.8, 8.18, 22.65], [5.59, 5.45, 22.65], [2.8, 2.73, 22.65], [4.15, 4.1, 23.97], [1.45, 1.38, 24.06], [1.38, 6.77, 24.05], [4.23, 9.53, 24.08], [2.73, 5.35, 25.55], [5.42, 2.68, 25.44], [2.85, 0.01, 25.4], [0.08, 8.19, 25.39], [1.52, 9.55, 26.75], [4.34, 6.82, 26.75], [4.03, 1.32, 26.98], [1.27, 3.86, 26.93], [0.24, 0.16, 28.24], [3.62, 8.64, 28.23], [0.14, 5.47, 28.35], [2.2, 2.07, 28.42], [3.43, 4.82, 28.93], [0.93, 7.75, 28.94], [0.74, 2.25, 40.8], [3.53, 4.97, 40.8], [5.36, 4.04, 40.07], [1.7, 0.46, 40.07], [2.57, 3.19, 40.07], [4.5, 1.32, 40.07], [3.53, 4.97, 38.87], [0.74, 2.25, 38.87], [2.57, 1.32, 37.7], [4.49, 3.18, 37.7], [5.36, 0.46, 37.71], [1.7, 4.05, 37.7], [0.74, 2.25, 36.48], [3.53, 4.98, 36.48], [5.38, 4.06, 35.33], [1.68, 0.44, 35.33], [2.59, 3.17, 35.32], [4.48, 1.34, 35.33], [3.54, 4.97, 34.1], [0.74, 2.23, 34.19], [2.57, 1.31, 32.93], [4.5, 3.13, 32.95], [5.34, 0.45, 32.89], [1.67, 4.03, 32.98], [0.77, 2.25, 31.69], [3.53, 4.97, 31.9], [5.33, 4.01, 30.63], [1.64, 0.51, 30.5], [2.68, 3.15, 30.66], [4.57, 1.27, 30.55], [0.74, 7.7, 40.8], [3.53, 10.43, 40.8], [5.36, 9.49, 40.07], [1.7, 5.91, 40.07], [2.57, 8.64, 40.07], [4.5, 6.77, 40.07], [3.53, 10.43, 38.87], [0.74, 7.7, 38.87], [2.57, 6.77, 37.7], [4.49, 8.63, 37.7], [5.36, 5.91, 37.71], [1.7, 9.5, 37.7], [0.74, 7.7, 36.48], [3.53, 10.43, 36.48], [5.38, 9.51, 35.33], [1.69, 5.89, 35.32], [2.58, 8.61, 35.32], [4.48, 6.79, 35.32], [3.54, 10.43, 34.21], [0.73, 7.72, 34.11], [2.59, 6.79, 32.96], [4.47, 8.66, 32.94], [5.39, 5.9, 32.94], [1.7, 9.56, 32.94], [0.74, 7.7, 31.86], [3.5, 10.45, 31.59], [5.33, 9.39, 30.53], [1.75, 5.87, 30.6], [2.57, 8.61, 30.68], [4.53, 6.72, 30.61]], "relaxed_positions_A": [[1.09, 0.59, 7.2], [4.82, 9.71, 7.35], [2.11, 6.35, 8.99], [0.36, 2.21, 8.86], [2.85, 10.7, 8.67], [0.4, 8.13, 8.83], [1.54, 9.56, 10.27], [4.31, 6.88, 10.0], [4.02, 1.4, 10.01], [1.39, 4.14, 10.02], [5.53, 0.07, 11.46], [2.88, 8.11, 11.56], [5.54, 5.44, 11.42], [2.77, 2.78, 11.45], [4.19, 4.09, 12.8], [1.47, 1.36, 12.87], [1.33, 6.81, 12.87], [4.19, 9.54, 12.94], [2.8, 5.45, 14.26], [5.59, 2.73, 14.26], [2.8, 10.9, 14.26], [5.59, 8.18, 14.26], [1.4, 9.54, 15.59], [4.26, 6.81, 15.66], [4.12, 1.36, 15.66], [1.4, 4.09, 15.73], [5.59, 10.9, 17.06], [2.8, 8.18, 17.06], [5.59, 5.45, 17.06], [2.8, 2.73, 17.06], [4.19, 4.09, 18.39], [1.47, 1.36, 18.46], [1.33, 6.81, 18.46], [4.19, 9.54, 18.53], [2.8, 5.45, 19.86], [5.59, 2.73, 19.86], [2.8, 10.9, 19.86], [5.59, 8.18, 19.86], [1.4, 9.54, 21.18], [4.26, 6.81, 21.25], [4.12, 1.36, 21.25], [1.4, 4.09, 21.32], [5.59, 10.9, 22.65], [2.8, 8.18, 22.65], [5.59, 5.45, 22.65], [2.8, 2.73, 22.65], [4.16, 4.1, 23.98], [1.46, 1.38, 24.06], [1.38, 6.78, 24.05], [4.23, 9.53, 24.09], [2.74, 5.37, 25.54], [5.42, 2.65, 25.43], [2.85, 0.02, 25.4], [0.07, 8.19, 25.4], [1.5, 9.56, 26.75], [4.37, 6.8, 26.79], [4.0, 1.32, 26.98], [1.26, 3.86, 26.92], [0.19, 0.18, 28.27], [3.56, 8.66, 28.21], [0.17, 5.42, 28.39], [2.15, 2.08, 28.39], [3.45, 4.8, 28.91], [0.91, 7.79, 28.94], [0.74, 2.24, 40.85], [3.53, 4.97, 40.85], [5.36, 4.04, 40.12], [1.7, 0.45, 40.12], [2.57, 3.18, 40.12], [4.5, 1.31, 40.12], [3.53, 4.97, 38.91], [0.74, 2.24, 38.91], [2.57, 1.31, 37.75], [4.5, 3.17, 37.75], [5.36, 0.45, 37.75], [1.7, 4.04, 37.75], [0.74, 2.24, 36.52], [3.53, 4.97, 36.53], [5.37, 4.06, 35.36], [1.68, 0.44, 35.37], [2.6, 3.17, 35.36], [4.49, 1.32, 35.37], [3.54, 4.97, 34.12], [0.75, 2.23, 34.2], [2.58, 1.31, 32.97], [4.53, 3.14, 32.98], [5.35, 0.43, 32.94], [1.68, 4.03, 32.98], [0.78, 2.26, 31.73], [3.54, 4.96, 31.86], [5.36, 4.01, 30.63], [1.64, 0.57, 30.51], [2.71, 3.13, 30.65], [4.56, 1.27, 30.64], [0.74, 7.7, 40.85], [3.53, 10.42, 40.85], [5.36, 9.49, 40.12], [1.7, 5.9, 40.12], [2.57, 8.63, 40.12], [4.5, 6.76, 40.12], [3.53, 10.42, 38.91], [0.74, 7.69, 38.91], [2.57, 6.76, 37.75], [4.5, 8.62, 37.75], [5.36, 5.9, 37.75], [1.7, 9.49, 37.75], [0.74, 7.69, 36.52], [3.53, 10.42, 36.53], [5.39, 9.49, 35.37], [1.69, 5.89, 35.35], [2.57, 8.61, 35.35], [4.49, 6.77, 35.35], [3.53, 10.42, 34.22], [0.74, 7.71, 34.12], [2.59, 6.78, 32.96], [4.47, 8.66, 32.97], [5.39, 5.9, 32.95], [1.7, 9.54, 32.97], [0.73, 7.7, 31.83], [3.49, 10.46, 31.65], [5.3, 9.39, 30.55], [1.78, 5.88, 30.57], [2.58, 8.61, 30.7], [4.52, 6.72, 30.62]], "largest_force_eV_per_A": 0.039}, "notes_on_the_results": {"known_limit": "Against measurements of liquid metals on crystals with a gap, this method's works of separation did worse than predicting no change. They are those of ideal, clean faces, and can be many times the measured ones, above all on diamond, SiC and nitrides. Our DFT code often warns that a k-mesh, which is shifted off Γ, lacks the crystal's symmetry. For 107 bulk crystals with that warning, the HSE06 gaps were within 0.1 eV of VASP's. Its effect on the slabs is untested. ", "warnings": ["ZnSiAs₂'s bare levels, and so the dipole, are those of its partly filled plane, and may be far from a real surface's. So may the line-up, where the crystals hardly bond.", "The joined cell has rearranged, moving an atom of As in ZnSiAs₂ by 1.3 Å, and another search could end elsewhere."]}, "run_times": ["structure search with the learned potential PET-MAD and D3 (124 atoms): 306 s on 16 vCPUs (AMD EPYC).", "r²SCAN+rVV10 potentials and edges of a bulk crystal in our DFT code (8 atoms): 8 s on 16 vCPUs (AMD EPYC).", "HSE06 band edges of a bulk crystal in our DFT code (8 atoms): 18 s on 16 vCPUs (Intel Xeon).", "r²SCAN+rVV10 relaxation of a slab in our DFT code, 7 runs (60 to 124 atoms): 48 to 1,100 s each on 16 vCPUs (AMD EPYC).", "r²SCAN+rVV10 single point of a slab in our DFT code, 7 runs (60 to 124 atoms): 53 to 374 s each on 16 vCPUs (AMD EPYC, Intel Xeon)."]}